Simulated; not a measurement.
{"reaction": "Ir(acac)(CO) + SiH2Cl2 → IrH(SiHCl2)(acac)(CO)", "what": "Oxidative addition in the gas: the metal inserts into the Si–H bond of SiH2Cl2.", "abbreviations": {"acac": "acetylacetonate, C5H7O2"}, "about": "One reaction of two uncharged molecules in the gas. The first is a precursor for atomic layer or chemical vapour deposition, a fragment of one or the product of its earlier exchanges, and the other a co-reactant, etchant, by-product or radical that it may meet. Such reactions run where doses overlap, and are only analogues of those on a surface. The reaction was listed by rule, so the same pair may react faster in another way, and its molecules may never have been made. Each is taken as a monomer, though some, such as BH3 and many of Al's, dimerise. Formulas show which atoms are joined, and no multiple bonds.", "method": {"program": "PySCF 2.15.1, in Gaussian basis sets with density fitting. Elements beyond Kr have scalar-relativistic core potentials, and lighter ones no relativity.", "search": "The learned potential OrbMol-v2 searched each molecule's shapes, conformers and spins. It sought the path from random guesses with the bonds half made, and by drawing the free molecules together, and followed each saddle down on both sides. Isomers of one complex are taken to interconvert freely.", "structures": "The lowest few forms of each molecule and the lowest path's saddles were relaxed in ωB97X-D3(BJ), in def2-TZVP with def2-SVP on C and H. So were that path's intermediates, and the reactants' complex and the deepest one where the potential binds them by over 34 kJ/mol, in one whole spin. That functional also gave the harmonic vibrations (by finite differences), the dipoles, the Mayer bond orders and the Hirshfeld charges, whose free atoms are spherical, spin-restricted Hartree–Fock ones.", "energies": "Single points on those structures in def2-TZVPD, with no counterpoise correction. ωB97M-V is the main method, and each molecule has the spin that is lowest in it. Open shells are unrestricted, and so is a singlet saddle, pair's complex or molecule with a partly filled d shell, where ωB97X-D3(BJ) finds that lower. Those states were tested for stability only in that functional, from which the others start. The d⁰ molecules of Cr, Ru and Os were tested too, unless a doubt says otherwise, but are taken as open shells only where all four functionals prefer that by 8 kJ/mol or more, since exact exchange favours it. Other singlet molecules are restricted and untested. r²SCAN has no exact exchange, and usually puts barriers too low. Spin–orbit coupling is left out, but for the levels of free O, OH and halogen atoms, which are from separate first-order PBE0 runs in our DFT code.", "thermal_terms": "Ideal gases at 1 bar, of rigid rotors with unscaled harmonic vibrations, each in one conformer. The entropy of modes under about 100 cm⁻¹ is damped by Grimme's formula. All the methods share these terms.", "rates": "Transition-state theory from the free reactants over each saddle, with Eckart's tunnelling. That is in series with their meeting, as hard spheres 5 Å across, and with the products' parting, by detailed balance with such a meeting (or for a single product, with its falling apart at kT/h). They're forward rates, in the limit of high pressure, with any complex in a steady state. An error of 10 kJ/mol changes one eightfold at 300 °C. The shared entropies' error can be tenfold too, and isn't in the spread."}, "known_errors": ["Against measurements on small molecules, ωB97M-V missed three of our five marks. Its reaction enthalpies are off by 7 kJ/mol on average (8%) in 27 cases with no transition metal, which passed, and by 20 (24%) in 14 with one, which missed. Its 16 rates of abstraction are off threefold on average, which passed. Its 12 other rates are off twentyfold, and their changes between like cases by 106%, which missed. The worst are its only two of transition metals: Ti(NMe2)4 with NH3 is ten million times too slow, for no known reason, and Fe(CO)4 with H2, which changes spin, 20,000 times too fast. Its 20 activation energies are off by 7 kJ/mol (42%), which missed. In that order CCSD(T), which lacks that Ti case, is off by 6%, 16%, elevenfold, eightfold and 21%. Four more cases have no calculated rate. Nearly all the rates are of silanes and germanes, and none is of Mo, W, Ru, Rh or Ir, nor of an exchange between centres, a silylation, an addition to an oxo or a transfer of O.", "In 47 random cases with a rate, most of them small, a separate search from other random starts gave one over ten times higher in 1 (2%), by 300,000 times, and over ten times lower in 2.", "DFT refines only the potential's lowest saddle for a stage, unless that fails. "], "molecules": {"Ir(acac)(CO)": {"spin": "singlet", "charges_e": ["Ir +0.11"], "dipole_D": 4.44, "symmetry_number": 1}, "SiH2Cl2": {"spin": "singlet", "reacting_bonds": ["Si–H 1.47 Å, order 0.94"], "charges_e": ["Si +0.35"], "dipole_D": 1.23, "symmetry_number": 2}, "IrH(SiHCl2)(acac)(CO)": {"spin": "singlet", "reacting_bonds": ["Ir–Si 2.25 Å, order 1.08", "Ir–H 1.58 Å, order 0.81"], "charges_e": ["Ir +0.13"], "dipole_D": 5.3, "symmetry_number": 1}}, "the_parted_bond_in_the_product": "Si–H 2.25 Å, order 0.16", "reaction_enthalpy_at_298_K_kJ_mol": {"ωB97M-V": -269.8, "PW6B95-D3(BJ)": -261.1, "PBE0-D3(BJ)": -275.8, "r²SCAN-D4": -278.5, "range": "17.4 kJ/mol, 6% of their mean size", "signs": "agree"}, "of_which_zero_point_kJ_mol": 4.9, "reaction_entropy_at_298_K_J_mol_K": -169.4, "ωB97M-V_reaction_free_energy_at_1_bar_kJ_mol": {"100 °C": -205.8, "200 °C": -187.7, "300 °C": -169.7, "400 °C": -151.8}, "paths": [{"whole_spin": "singlet", "tries": 80, "path": "The lowest found. A lower one may exist.", "stages": [{"no_barrier": "On the potential the free reactants can fall together into the product with no barrier. ωB97X-D3(BJ) single points at 25 places on that approach, from +3 to -295 kJ/mol over those molecules in their lowest spins, show none over 4 kJ/mol, though one between two of them wouldn't show, and that functional and basis tend to bind more than ωB97M-V does."}], "lowest_complexes_found": [{"what": "the reactants' complex", "enthalpy_over_the_free_reactants_at_298_K_kJ_mol": {"ωB97M-V": -99.8, "PW6B95-D3(BJ)": -98.3, "PBE0-D3(BJ)": -100.9, "r²SCAN-D4": -98.1, "range": "2.8 kJ/mol, 3% of their mean size", "signs": "agree"}, "entropy_at_298_K_J_mol_K": -169.9, "parting": ["Si–H 1.46 Å, order 0.95"], "forming": ["Ir–Si 3.49 Å, order 0.02", "Ir–H 3.34 Å, order 0.00"], "other_bonds_between_the_two": ["Ir–Cl 2.37 Å, order 0.44"], "charge_on_the_first_reactants_atoms_e": -0.19}]}], "rates": {"no_saddle": "The methods enter only by the reaction's free energy, so their agreement says nothing of the rate's error.", "°C": [100, 200, 300, 400], "log10_rate_constant_cm3_per_molecule_and_s": {"hard spheres": [-9.6, -9.5, -9.5, -9.5]}, "ωB97M-V_log10_chance_per_collision": [0.0, 0.0, 0.0, 0.0], "ωB97M-V_limited_at_300_°C_by": "the reactants' meeting, so this is only a ceiling, and the need to line up can make the real rate far lower"}, "doubts": ["A single product has to lose its energy in collisions, so at a reactor's low pressure the rate can be far lower, or the product may fall apart in another way."], "run_times": ["search over shapes, conformers and spins, with the learned potential OrbMol-v2, 3 runs (5 to 22 atoms): 13 to 167 s each on 4 vCPUs (AMD EPYC, Intel Xeon).", "ωB97X-D3(BJ) relaxations and vibrations, and single points in four functionals, in PySCF (17 atoms): 4,318 s on 8 vCPUs (AMD EPYC).", "ωB97X-D3(BJ) relaxations and vibrations, and single points in four functionals, in PySCF (5 atoms): 66 s on 4 vCPUs (AMD EPYC).", "ωB97X-D3(BJ) relaxations and vibrations, and single points in four functionals, in PySCF (22 atoms): 3,924 s on 16 vCPUs (AMD EPYC).", "search for a reaction's path, with the learned potential OrbMol-v2 (22 atoms): 549 s on 16 vCPUs (AMD EPYC).", "ωB97X-D3(BJ) single points along a path, in PySCF (22 atoms): 1,950 s on 16 vCPUs (Intel Xeon).", "ωB97X-D3(BJ) relaxation of a complex, its vibrations, and single points in four functionals, in PySCF (22 atoms): 3,345 s on 16 vCPUs (AMD EPYC)."]}